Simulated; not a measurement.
{"title": "Ordered monolayers of R–PO(OH)₂ (R = phenyl) on bare Pd(111)", "method": "Plane-wave PAW DFT in VASP 6.6.1, at 0 K with no vibrations. rev-vdW-DF2 relaxed the structures, and r²SCAN+rVV10, optB88-vdW and BEEF-vdW are single points on those. The three vdW-DFs use VASP's recommended PAW datasets at 500 eV, and r²SCAN+rVV10 harder ones at 600 eV. The single points have real-space projectors, a dipole correction and on a metal a finer mesh of k-points than the relaxations. Smearing is Gaussian, of 0.15 eV on a metal and otherwise 0.03, and energies are extrapolated to none. At each density, rigid molecules with extended chains were packed from random starts, the learned potential PET-MAD-S with D3 relaxed and varied the best of those, and DFT relaxed the lowest few. The free molecule is the lowest of up to four conformers, with its chain extended. A second search on the potential began from the lowest arrangements of the heads and their protons that it had found with ethyl tails. Further searches started with a ring lying flat on the face, and at each density also with an upright molecule beside it. That one was free to leave the face.", "known_errors": "This kind of calculation missed our marks against measured monolayers, each of which was compared at its measured density, or else at the one with the lowest energy per molecule. For 33 layers the change of work function was off by 0.5 to 0.6 eV (69 to 87%, by the functional), mostly too negative, which is about as poor as guessing one value. Only 8 of those were measured from a clean face, and there rev-vdW-DF2 was off by 0.4 eV (56%). The tilts of 22 were off by 23° (109%), mostly too large. The thicknesses of 13 were off by 18%, and the densities of 18 by 19%, both mostly too small. The energies are unchecked. A second, harder search of 55 random layers found a packing over 0.1 eV lower for 3 of them, by up to 0.3 eV (16%). It moved their changes of work function, which depend strongly on the packing, by about 0.14 eV (12%) on average, and by up to 1.6 eV. Finer k-points moved 16 layers' energies by at most 0.02 eV (0.3% on average). The layer is a perfect crystal with at most three molecules in its cell, on a flat face. So small a cell can space the heads unevenly, which overstates a layer's crowding. A real layer has disordered chains, domains and pinholes, and may rebuild the face, as thiolates do on Cu, Ag and Au by binding adatoms. The search started from the stated form of the head, with acidic protons free to move, so another form may be lower. No barrier to forming the layer, or to its falling apart, was calculated. The energies leave out the entropy that a gas loses on binding, and any solvent, so they don't by themselves say which density forms. ", "face": {"name": "bare Pd(111)", "made": "The slab was cut from the bulk crystal, with 4 atomic layers. The lowest 2 are held at the bulk's places. It keeps the lattice constants of r²SCAN+rVV10, and was relaxed again in each layer's own cell.", "caveat": "r²SCAN+rVV10 makes this slab magnetic, which is probably an artefact of the functional, and an adsorbate that quenches its moments pays for that. The values here are with no spin."}, "molecule": {"formula": "C₆H₇O₃P", "smiles": "OP(=O)(O)c1ccccc1", "R": "phenyl"}, "equation": "R–PO(OH)₂ → RPO₃H* + ½ H₂", "notation": "* marks what is on the face, and a negative energy is downhill from the clean face and the gas. A tilt is from the face's normal, and the thickness runs from the clean face's highest atom to each molecule's highest, both other than H, and is averaged over the cell's molecules. The change of work function is that of the vacuum level over the face, against that under the slab.", "layers": [{"molecules_per_nm²": 5.09, "area_per_molecule_Å²": 19.7, "molecules_in_the_cell": 2, "k_points": "5×9", "energy_of_the_equation_per_molecule_eV": {"rev-vdW-DF2": -1.21, "r²SCAN+rVV10": -1.52, "optB88-vdW": -1.47, "BEEF-vdW": -0.38}, "energy_per_area_in_rev-vdW-DF2_eV_per_nm²": -6.1, "change_of_work_function_eV": {"rev-vdW-DF2": -1.95, "r²SCAN+rVV10": -1.83, "optB88-vdW": -1.92, "BEEF-vdW": -1.71}, "work_function_of_the_clean_slab_eV": {"rev-vdW-DF2": 5.57, "r²SCAN+rVV10": 5.35, "optB88-vdW": 5.59, "BEEF-vdW": 5.48}, "tilt_of_each_tail_degrees": [9, 7], "thickness_Å": 7.3, "each_molecule's_bonds_to_the_face_Å": ["O–Pd 2.14, O–Pd 2.19", "O–Pd 2.12, O–Pd 2.18, O–Pd 2.44"], "packings_relaxed_with_the_potential": 239, "DFT's_other_packings_above_it_eV_per_molecule": [0.0, 0.14], "doubts": ["Some of these results are doubtful; see the notes after them."], "notes_on_the_results": {"doubts": ["A run with spin in rev-vdW-DF2, on the relaxations' k-points, kept 4.6 μB a cell, which the values leave out."]}}, {"molecules_per_nm²": 4.36, "area_per_molecule_Å²": 22.9, "molecules_in_the_cell": 2, "k_points": "4×9", "energy_of_the_equation_per_molecule_eV": {"rev-vdW-DF2": -1.25, "r²SCAN+rVV10": -1.53, "optB88-vdW": -1.49, "BEEF-vdW": -0.59}, "energy_per_area_in_rev-vdW-DF2_eV_per_nm²": -5.5, "change_of_work_function_eV": {"rev-vdW-DF2": -1.82, "r²SCAN+rVV10": -1.7, "optB88-vdW": -1.75, "BEEF-vdW": -1.57}, "work_function_of_the_clean_slab_eV": {"rev-vdW-DF2": 5.56, "r²SCAN+rVV10": 5.34, "optB88-vdW": 5.57, "BEEF-vdW": 5.47}, "tilt_of_each_tail_degrees": [11, 9], "thickness_Å": 7.3, "each_molecule's_bonds_to_the_face_Å": ["O–Pd 2.14, O–Pd 2.22", "O–Pd 2.12, O–Pd 2.18, O–Pd 2.50"], "packings_relaxed_with_the_potential": 240, "DFT's_other_packings_above_it_eV_per_molecule": [0.04, 0.08], "doubts": ["Some of these results are doubtful; see the notes after them."], "notes_on_the_results": {"doubts": ["A run with spin in rev-vdW-DF2, on the relaxations' k-points, kept 0.5 μB a cell, which the values leave out."]}}, {"molecules_per_nm²": 3.81, "area_per_molecule_Å²": 26.2, "molecules_in_the_cell": 2, "k_points": "6×6", "energy_of_the_equation_per_molecule_eV": {"rev-vdW-DF2": -1.35, "r²SCAN+rVV10": -1.59, "optB88-vdW": -1.6, "BEEF-vdW": -0.84}, "energy_per_area_in_rev-vdW-DF2_eV_per_nm²": -5.2, "change_of_work_function_eV": {"rev-vdW-DF2": -1.34, "r²SCAN+rVV10": -1.24, "optB88-vdW": -1.31, "BEEF-vdW": -1.1}, "work_function_of_the_clean_slab_eV": {"rev-vdW-DF2": 5.58, "r²SCAN+rVV10": 5.35, "optB88-vdW": 5.6, "BEEF-vdW": 5.48}, "tilt_of_each_tail_degrees": [34, 32], "thickness_Å": 6.8, "each_molecule's_bonds_to_the_face_Å": ["O–Pd 2.10, O–Pd 2.17", "O–Pd 2.10, O–Pd 2.16"], "packings_relaxed_with_the_potential": 240, "DFT's_other_packings_above_it_eV_per_molecule": [0.0, 0.04, 0.06]}], "between_the_densities": {"molecules_per_nm²_with_the_lowest_energy_per_molecule": {"rev-vdW-DF2": 3.81, "r²SCAN+rVV10": 3.81, "optB88-vdW": 3.81, "BEEF-vdW": 3.81}, "one_density_is_within_0.05_eV_of_the_lowest_in_every_method": true, "energy_of_each_added_molecule_eV": {"from 3.81 to 4.36 per nm²": {"rev-vdW-DF2": -0.5, "r²SCAN+rVV10": -1.1, "optB88-vdW": -0.7, "BEEF-vdW": 1.2}, "from 4.36 to 5.09 per nm²": {"rev-vdW-DF2": -1.0, "r²SCAN+rVV10": -1.5, "optB88-vdW": -1.3, "BEEF-vdW": 0.9}}, "note": "An added molecule's energy is a small difference between two layers, which magnifies their errors several times."}, "structure_of_one_layer": {"molecules_per_nm²": 4.36, "cell_Å": [[-9.628, 2.382, 0.0], [-0.0, -4.765, 0.0], [0.0, 0.0, 36.0]], "atoms_Å": ["Pd -1.38 -0.79 1.00 held", "Pd 0.00 -1.59 3.25 held", "Pd -8.23 -0.01 5.48", "Pd -6.87 -0.83 7.76", "Pd -2.75 -3.18 1.00 held", "Pd -1.38 -3.97 3.25 held", "Pd -9.62 2.37 5.48", "Pd -8.27 1.58 7.75", "Pd -8.25 1.59 1.00 held", "Pd -6.88 0.79 3.25 held", "Pd -5.48 -0.02 5.52", "Pd -4.11 -0.80 7.82", "Pd 0.00 -3.18 1.00 held", "Pd -8.25 -1.59 3.25 held", "Pd -6.87 -2.39 5.51", "Pd -5.47 -3.20 7.77", "Pd -5.50 -3.18 1.00 held", "Pd -4.13 0.79 3.25 held", "Pd -2.75 0.01 5.52", "Pd -1.35 -0.79 7.75", "Pd -6.88 -0.79 1.00 held", "Pd -5.50 -1.59 3.25 held", "Pd -4.12 -2.39 5.52", "Pd -2.71 -3.18 7.79", "Pd -4.13 -0.79 1.00 held", "Pd -2.75 -1.59 3.25 held", "Pd -1.37 -2.38 5.48", "Pd -9.61 -0.80 7.72", "O -2.37 -2.92 9.97", "P -2.80 -1.56 10.55", "O -4.07 -0.97 9.95", "O -1.58 -0.55 10.38", "C -3.04 -1.75 12.33", "C -3.93 -2.74 12.80", "C -4.16 -2.86 14.17", "C -3.51 -2.01 15.07", "C -2.63 -1.04 14.60", "C -2.39 -0.91 13.24", "H -1.87 0.43 10.32", "H -4.43 -3.40 12.09", "H -4.86 -3.62 14.53", "H -3.70 -2.11 16.15", "H -2.13 -0.36 15.31", "H -1.71 -0.14 12.87", "O -6.89 -5.53 9.94", "P -7.24 -4.14 10.46", "O -8.47 -3.47 9.85", "O -5.95 -3.20 10.22", "C -7.49 -4.25 12.23", "C -6.75 -5.15 13.00", "C -6.95 -5.23 14.38", "C -7.88 -4.39 14.99", "C -8.62 -3.48 14.23", "C -8.43 -3.41 12.85", "H -6.19 -2.21 10.24", "H -6.01 -5.81 12.52", "H -6.38 -5.95 14.97", "H -8.04 -4.44 16.07", "H -9.34 -2.82 14.71", "H -9.01 -2.71 12.24"]}, "run_times": ["rev-vdW-DF2 relaxation of a molecule in VASP, with the learned potential PET-MAD-S choosing the steps, 2 runs (17 atoms): 363 to 450 s each on 32 vCPUs (AMD EPYC, Intel Xeon).", "single points of a molecule in VASP, in rev-vdW-DF2, optB88-vdW, BEEF-vdW (17 atoms): 207 s on 32 vCPUs (Intel Xeon).", "single points of a molecule in VASP, in r²SCAN+rVV10 (17 atoms): 248 s on 32 vCPUs (AMD EPYC).", "rev-vdW-DF2 relaxation of a molecule in VASP, with the learned potential PET-MAD-S choosing the steps (2 atoms): 160 s on 8 vCPUs (AMD EPYC).", "single points of a molecule in VASP, in rev-vdW-DF2, optB88-vdW, BEEF-vdW (2 atoms): 206 s on 8 vCPUs (AMD EPYC).", "single points of a molecule in VASP, in r²SCAN+rVV10 (2 atoms): 183 s on 8 vCPUs (AMD EPYC).", "search over packings with the learned potential PET-MAD-S and D3, 24 runs (48 to 64 atoms): 175 to 1,124 s each on 32 vCPUs (AMD EPYC, Intel Xeon).", "rev-vdW-DF2 relaxation in VASP, with the learned potential PET-MAD-S choosing the steps, 10 runs (56 to 64 atoms): 734 to 2,611 s each on 32 vCPUs (AMD EPYC, Intel Xeon).", "rev-vdW-DF2 relaxation in VASP, with the learned potential PET-MAD-S choosing the steps, 8 runs (24 to 32 atoms): 787 to 1,048 s each on 16 vCPUs (AMD EPYC).", "single points in VASP, in rev-vdW-DF2, optB88-vdW, BEEF-vdW, 5 runs (56 to 64 atoms): 1,864 to 4,893 s each on 32 vCPUs (AMD EPYC, Intel Xeon).", "single points in VASP, in rev-vdW-DF2, optB88-vdW, BEEF-vdW, 5 runs (24 to 32 atoms): 1,838 to 2,906 s each on 16 vCPUs (AMD EPYC, Intel Xeon).", "single points in VASP, in r²SCAN+rVV10, 6 runs (24 to 64 atoms): 4,426 to 9,648 s each on 32 vCPUs (AMD EPYC, Intel Xeon).", "single points in VASP, in rev-vdW-DF2, with spin, 3 runs (56 to 64 atoms): 1,376 to 2,840 s each on 32 vCPUs (AMD EPYC)."]}